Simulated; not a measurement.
{"material": "Immm Na₂PtO₂(001) on Fm-3m PbTe(100)", "family": "junctions of semiconductors and insulators", "design": {"substrate": "PbTe", "film": "Na2PtO2", "fit": 1}, "method": "One abrupt interface between two stoichiometric slabs in vacuum, at 0 K, with the film strained to the substrate. Indices are on the axes of each space group's standard setting. Each crystal was relaxed beforehand in r²SCAN+rVV10 in VASP. The learned potential PET-MAD ranked its faces and endings, and with D3 chose the arrangement, and but for magnetic metals and some other magnets set the film's thinning and inner displacements and each slab's far face, which DFT holds as they are. r²SCAN+rVV10 in our DFT code (PAW, 480 eV, dipole correction) relaxed up to 6 Å on each side of the interface, and the same atoms of each slab alone, for up to three pairs of endings. The values are those of the pair with the highest work of separation less the cost of its two cuts, which is the potential's less what the bare slabs gain in DFT. Band edges are those of the unstrained bulk crystals in HSE06, plus any spin–orbit shift, lined up by the atoms' potentials in each slab's middle, and followed to the interface along any field there. The spin–orbit shifts of PbTe and Na₂PtO₂ are HSE06's own, on that build. They're how far the whole zone's edges move, against the mean potential, when the coupling is turned on.", "check_against_measurements": {"summary": "The valence offsets were compared with published measurements on 103 pairs, whatever face was measured, and the conduction offsets on 40, many of them derived from measured gaps. They were 0.91 and 0.93 eV off (root mean square). Half of the valence offsets were within 0.38 eV, but 19 missed by over 1 eV, and the worst by 3.9 eV. Sorted afterwards, those with a face that is said to be made neutral by a partly filled plane, or with a warning of a field, did no better than predicting no change, and those with a gap of over 6 eV were about 1.2 eV off. The work and the dipole are unchecked. About a fifth of the library was added after this comparison: most of its magnets, ordered alloys and semimetals, every crystal of over 24 atoms, and those with Pr, Nd or a noble gas.", "properties": {"valence offset": {"bar": "missed, with a mean error in a change of 0.92 eV, against a bar of 0.35 and 1.76 for predicting no change", "least_change_taken_as_resolved": "0.95 eV"}, "conduction offset": {"bar": "missed, with a mean error in a change of 0.70 eV, against a bar of 0.35 and 1.42 for predicting no change", "least_change_taken_as_resolved": "0.95 eV"}}}, "known_limit": "Our DFT code often warns that a k-mesh, which is shifted off Γ, lacks the crystal's symmetry. For 107 bulk crystals with that warning, the HSE06 gaps were within 0.1 eV of VASP's. Its effect on the slabs is untested.", "warnings": ["Nothing tests how far the two crystals would react in time, or whether this interface could be grown. Other faces, endings or oxygen contents can give very different values."], "caution": "Some of these results are doubtful; see the notes after them.", "substrate": {"formula": "PbTe", "space_group": "Fm-3m", "lattice_lengths_A": [6.508, 6.508, 6.508], "face": "(100)", "cells_in_the_ending": 1, "outer_planes_before_relaxing": "PbTe, PbTe at 3.3 Å", "on_the_relaxed_bare_face": "each element's outermost atom lies at a depth of 0.0 Å for Te and 0.2 Å for Pb", "hse06_gap_eV": 0.2, "r2scan_rvv10_gap_without_spin_orbit_coupling_eV": 1.03, "spin_orbit_coupling_included": true, "bare_ionisation_energy_eV": 4.72, "bare_electron_affinity_eV": 4.52}, "film": {"formula": "Na2PtO2", "space_group": "Immm", "lattice_lengths_A": [3.136, 4.539, 9.351], "face": "(001)", "cells_in_the_ending": 1, "outer_planes_before_relaxing": "Na, O at 0.3 Å, Pt at 1.6 Å, O at 3.0 Å", "on_the_relaxed_bare_face": "each element's outermost atom lies at a depth of 0.0 Å for Na, 0.1 Å for O and 1.5 Å for Pt", "note": "The lattice lengths are the unstrained crystal's, and the bare levels the strained film's.", "hse06_gap_eV": 3.02, "r2scan_rvv10_gap_without_spin_orbit_coupling_eV": 1.97, "spin_orbit_coupling_included": true, "bare_ionisation_energy_eV": 3.68, "bare_electron_affinity_eV": 0.66}, "fit": "3 cells of Na₂PtO₂(001) on 2 of PbTe(100), with [010] along [011], in 42.4 Å² and 88 atoms; the film is strained by +1.4% and −2.2% in the plane and +0.8% along its normal", "values": {"valence_offset_eV": -0.63, "conduction_offset_eV": 2.19, "work_of_separation_J_per_m2": 0.7, "shortest_distance_across_A": 2.78, "interface_dipole_eV": -1.66, "alignment": "straddling (type I), with the lower conduction edge in PbTe and the higher valence edge in PbTe"}, "standard_errors": {}, "definitions": {"valence_offset_eV": "The film's valence edge less the substrate's.", "conduction_offset_eV": "The film's conduction edge less the substrate's.", "work_of_separation_J_per_m2": "The energy to part the interface into two relaxed slabs, with the film still strained.", "shortest_distance_across_A": "The shortest distance between an atom of the substrate and one of the film.", "interface_dipole_eV": "How far joining raises the film's levels against the substrate's, from where a common vacuum level puts them."}, "search": ["the learned potential PET-MAD, with D3's dispersion, relaxed 32 placings, and has a work of separation of 0.75 J/m² for this one", "PbTe ends, before relaxing and in one cell of its face, in PbTe, PbTe at 3.3 Å", "Na₂PtO₂ ends, before relaxing and in one cell of its face, in Na, O at 0.3 Å, Pt at 1.6 Å, O at 3.0 Å"], "other_endings": [], "bonding": "shortest distance across 2.78 Å (O–Pb, the film's atom first); contacts within 1.17 times their covalent radii and 0.7 Å of both atoms' shortest: Na–Te 7.1 per nm² at 2.93–3.25 Å, Na–Pb 4.7 per nm² at 3.39–3.40 Å", "structure": {"cell_A": [[4.602, 0.0, 0.0], [0.0, 9.203, 0.0], [0.0, 0.0, 53.76]], "symbols": "Pb Te Pb Te Pb Te Pb Te Pb Te Pb Te Pb Te Pb Te Pb Te Pb Te Pb Te Pb Te Pb Te Pb Te Na O Pt O Na Na O Pt O Na Na O Pt O Na Na O Pt O Na Na O Pt O Na Na O Pt O Na Na O Pt O Na Na O Pt O Na Na O Pt O Na Na O Pt O Na Na O Pt O Na Na O Pt O Na", "substrate_atoms": 28, "positions_from_the_learned_potential_A": [[4.6, 0.01, 7.35], [2.3, 2.3, 7.2], [2.3, 2.3, 10.33], [4.6, 9.2, 10.43], [0.0, 0.0, 13.72], [2.3, 2.3, 13.72], [2.3, 2.3, 16.97], [0.0, 0.0, 16.97], [0.0, 0.0, 20.23], [2.3, 2.3, 20.23], [2.31, 2.27, 23.48], [0.0, 9.18, 23.61], [0.02, 9.06, 26.96], [2.31, 2.31, 26.62], [4.6, 4.61, 7.35], [2.3, 6.9, 7.2], [2.3, 6.9, 10.33], [4.6, 4.6, 10.43], [0.0, 4.6, 13.72], [2.3, 6.9, 13.72], [2.3, 6.9, 16.97], [0.0, 4.6, 16.97], [0.0, 4.6, 20.23], [2.3, 6.9, 20.23], [2.31, 6.9, 23.48], [0.0, 4.59, 23.49], [0.01, 4.49, 26.7], [2.31, 6.86, 26.64], [0.04, 3.3, 46.56], [2.34, 0.23, 46.4], [2.33, 1.76, 45.07], [2.32, 0.23, 43.71], [0.02, 0.22, 43.35], [2.33, 1.76, 41.97], [0.03, 1.76, 41.64], [0.03, 0.23, 40.29], [0.03, 1.76, 38.94], [2.33, 1.76, 38.64], [0.03, 3.3, 37.23], [2.33, 0.23, 36.93], [2.33, 1.76, 35.58], [2.33, 3.3, 34.24], [0.03, 0.23, 33.91], [2.33, 1.76, 32.56], [0.03, 1.8, 32.2], [0.02, 0.25, 30.87], [0.02, 1.74, 29.53], [2.32, 1.77, 29.48], [0.04, 6.36, 46.56], [2.34, 3.3, 46.4], [2.33, 4.83, 45.07], [2.32, 3.3, 43.71], [0.02, 3.29, 43.35], [2.33, 4.83, 41.97], [0.03, 4.83, 41.64], [0.03, 3.3, 40.29], [0.03, 4.83, 38.94], [2.33, 4.83, 38.64], [0.03, 6.36, 37.23], [2.33, 3.29, 36.93], [2.33, 4.83, 35.58], [2.33, 6.36, 34.24], [0.03, 3.33, 33.91], [2.33, 4.83, 32.49], [0.03, 4.87, 32.13], [0.02, 3.31, 30.81], [0.02, 4.81, 29.43], [2.32, 4.83, 29.17], [0.04, 0.23, 46.56], [2.34, 6.37, 46.4], [2.33, 7.9, 45.07], [2.32, 6.36, 43.71], [0.02, 6.36, 43.35], [2.33, 7.9, 41.97], [0.03, 7.9, 41.64], [0.03, 6.36, 40.29], [0.03, 7.9, 38.94], [2.33, 7.9, 38.64], [0.03, 0.23, 37.23], [2.33, 6.36, 36.93], [2.33, 7.9, 35.58], [2.33, 0.23, 34.24], [0.03, 6.36, 33.91], [2.33, 7.89, 32.55], [0.03, 7.86, 32.17], [0.02, 6.38, 30.76], [0.02, 7.99, 29.47], [2.32, 7.88, 29.45]], "relaxed_positions_A": [[4.6, 0.01, 7.35], [2.3, 2.3, 7.2], [2.3, 2.3, 10.33], [4.6, 9.2, 10.43], [0.0, 0.0, 13.72], [2.3, 2.3, 13.72], [2.3, 2.3, 16.97], [0.0, 0.0, 16.97], [0.0, 0.0, 20.23], [2.3, 2.3, 20.23], [2.31, 2.27, 23.45], [0.01, 9.2, 23.58], [0.01, 9.07, 26.92], [2.31, 2.32, 26.59], [4.6, 4.61, 7.35], [2.3, 6.9, 7.2], [2.3, 6.9, 10.33], [4.6, 4.6, 10.43], [0.0, 4.6, 13.72], [2.3, 6.9, 13.72], [2.3, 6.9, 16.97], [0.0, 4.6, 16.97], [0.0, 4.6, 20.23], [2.3, 6.9, 20.23], [2.31, 6.91, 23.44], [0.01, 4.6, 23.47], [0.01, 4.5, 26.67], [2.31, 6.86, 26.62], [0.04, 3.3, 46.55], [2.34, 0.23, 46.4], [2.33, 1.77, 45.07], [2.32, 0.23, 43.71], [0.02, 0.23, 43.35], [2.33, 1.77, 41.97], [0.03, 1.76, 41.64], [0.03, 0.23, 40.29], [0.03, 1.76, 38.93], [2.33, 1.76, 38.63], [0.03, 3.3, 37.23], [2.33, 0.23, 36.93], [2.33, 1.77, 35.57], [2.33, 3.3, 34.23], [0.03, 0.23, 33.91], [2.33, 1.77, 32.55], [0.03, 1.8, 32.21], [0.02, 0.24, 30.87], [0.02, 1.73, 29.53], [2.32, 1.77, 29.47], [0.04, 6.37, 46.55], [2.34, 3.3, 46.4], [2.33, 4.84, 45.07], [2.32, 3.3, 43.71], [0.02, 3.3, 43.35], [2.33, 4.83, 41.97], [0.03, 4.83, 41.64], [0.03, 3.3, 40.29], [0.03, 4.83, 38.93], [2.33, 4.83, 38.63], [0.03, 6.37, 37.23], [2.33, 3.3, 36.93], [2.33, 4.83, 35.57], [2.33, 6.36, 34.23], [0.03, 3.33, 33.9], [2.33, 4.83, 32.48], [0.03, 4.87, 32.13], [0.02, 3.3, 30.81], [0.02, 4.81, 29.44], [2.32, 4.83, 29.15], [0.04, 0.23, 46.55], [2.34, 6.37, 46.4], [2.33, 7.9, 45.07], [2.32, 6.37, 43.71], [0.02, 6.37, 43.35], [2.33, 7.9, 41.97], [0.03, 7.9, 41.64], [0.03, 6.37, 40.29], [0.03, 7.9, 38.93], [2.33, 7.9, 38.63], [0.03, 0.23, 37.23], [2.33, 6.37, 36.93], [2.33, 7.9, 35.57], [2.33, 0.23, 34.23], [0.03, 6.36, 33.9], [2.33, 7.89, 32.53], [0.03, 7.86, 32.18], [0.02, 6.38, 30.77], [0.02, 7.98, 29.48], [2.32, 7.88, 29.43]], "largest_force_eV_per_A": 0.051}, "notes_on_the_results": {"warnings": ["Spin–orbit coupling may close or invert PbTe's gap, so its edges may be out by a few tenths of an eV.", "The comparison with measurements had no search of the whole zone, and took every spin–orbit shift from r²SCAN, so it doesn't test how the edges of PbTe and Na₂PtO₂ are found here."]}, "run_times": ["structure search with the learned potential PET-MAD and D3 (88 atoms): 141 s on 16 vCPUs (Intel Xeon).", "r²SCAN+rVV10 potentials and edges of a bulk crystal in our DFT code, 2 runs (2 to 5 atoms): 5 to 8 s each on 16 vCPUs (AMD EPYC, Intel Xeon).", "HSE06 band edges of a bulk crystal in our DFT code, 2 runs (2 to 5 atoms): 7 s each on 16 vCPUs (AMD EPYC).", "r²SCAN+rVV10 relaxation of a slab in our DFT code, 3 runs (28 to 88 atoms): 36 to 302 s each on 16 vCPUs (AMD EPYC, Intel Xeon).", "r²SCAN+rVV10 single point of a slab in our DFT code, 3 runs (28 to 88 atoms): 13 to 184 s each on 16 vCPUs (AMD EPYC, Intel Xeon).", "HSE06 band edges of PbTe, at listed points and over the zone, in our DFT code (2 atoms): 8 s on 16 vCPUs (AMD EPYC).", "HSE06 band edges of PbTe over the zone, without and with spin–orbit coupling, each started from r²SCAN, in our DFT code (2 atoms): 23 s on 16 vCPUs (Intel Xeon).", "HSE06 band edges of Na₂PtO₂, at listed points and over the zone, in our DFT code (5 atoms): 17 s on 16 vCPUs (AMD EPYC).", "HSE06 band edges of Na₂PtO₂ over the zone, without and with spin–orbit coupling, each started from r²SCAN, in our DFT code (5 atoms): 239 s on 16 vCPUs (Intel Xeon)."]}